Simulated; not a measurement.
{"material": "amorphous Ge₂₆S₃₇Se₃₇", "family": "chalcogenide glasses", "design": {"Ge": 26, "As": 0, "Sb": 0, "Si": 0, "Ga": 0, "chalcogens": {"Se": 50, "S": 50}}, "nominal_atomic_percent": {"Ge": 26, "S": 37.0, "Se": 37.0}, "method": "One small cell of this glass, which a learned potential quenched from the melt. r²SCAN-D3 in the DFT code relaxed the atoms without spin, in a cell whose volume the potential had set, and HSE06 was run on the result. A gap lies between a cell's highest filled and lowest empty levels at Γ. The gap without tail states leaves about four orbitals per hundred atoms out of each band. The formation energy is from the elements' crystals, with no correction. The quench is many orders of magnitude faster than any real melt's, and the glass has no hydrogen or pores, so a deposited film may be denser or lighter. This composition may crystallise or unmix when it is really melted. In tests r²SCAN-D3 lowered the potential's resting cells by 20 to 75 meV/atom, so the potential's structures are approximate.", "check_against_measurements": "None of these values has been checked against measurements.", "atoms_in_the_cell": {"Ge": 21, "S": 30, "Se": 30}, "shows_crystalline_order": false, "formation_energy_ev_per_atom": -0.187, "r2scan_gap_ev": 1.647, "r2scan_gap_without_tail_states_ev": 2.189, "hse06_gap_ev": 2.33, "hse06_gap_without_tail_states_ev": 2.877, "relaxation": {"converged": true, "steps": 19, "energy_change_ev": -1.615, "largest_force_left_ev_per_angstrom": 0.041}, "structure_from_the_learned_potential": {"cubic_cell_side_angstrom": 13.736, "positions_angstrom": {"Ge": [[12.77, 7.924, 9.324], [10.937, 8.437, 1.597], [3.335, 6.125, 2.144], [6.446, 10.897, 1.839], [7.775, 2.492, 9.019], [11.298, 6.747, 12.357], [12.816, 5.464, 6.872], [11.497, 12.814, 12.885], [6.37, 2.376, 5.758], [13.398, 4.561, 10.028], [1.543, 6.843, 4.955], [8.416, 13.541, 11.315], [1.002, 13.393, 12.896], [10.115, 11.245, 1.985], [4.105, 13.076, 3.513], [4.909, 8.371, 13.728], [9.082, 5.646, 1.04], [1.698, 1.27, 9.639], [5.738, 4.899, 13.727], [6.615, 10.972, 9.181], [3.272, 1.212, 6.566]], "S": [[13.578, 9.915, 8.649], [9.654, 7.014, 2.719], [9.078, 6.694, 12.819], [12.488, 3.692, 8.177], [11.412, 8.512, 10.996], [9.808, 9.851, 0.263], [11.812, 5.339, 4.886], [2.785, 13.286, 0.512], [3.737, 1.374, 8.728], [13.662, 1.553, 13.401], [5.327, 0.96, 2.548], [3.734, 4.357, 0.839], [7.039, 5.124, 1.786], [9.332, 1.644, 10.401], [7.405, 4.355, 6.058], [2.832, 9.135, 11.147], [6.67, 8.728, 1.31], [11.524, 7.097, 7.698], [4.535, 10.944, 2.977], [4.217, 2.924, 5.512], [1.306, 5.492, 6.719], [11.662, 9.984, 3.035], [7.889, 13.732, 13.526], [1.085, 1.423, 6.153], [0.65, 6.577, 10.027], [1.922, 13.164, 10.891], [2.976, 8.03, 1.046], [1.332, 5.699, 3.062], [8.218, 11.185, 7.617], [13.37, 11.614, 13.089]], "Se": [[3.646, 7.923, 5.175], [8.989, 3.961, 7.54], [6.926, 0.87, 7.51], [12.0, 1.239, 11.977], [10.105, 2.865, 3.111], [1.287, 9.439, 7.033], [0.024, 8.653, 5.177], [5.518, 6.673, 12.194], [6.217, 3.835, 10.233], [7.683, 9.16, 10.271], [6.363, 12.129, 13.529], [4.316, 10.276, 12.39], [1.56, 3.345, 10.781], [6.649, 3.103, 12.441], [10.903, 13.379, 1.393], [7.131, 1.303, 3.757], [4.927, 6.399, 3.887], [4.135, 12.851, 5.861], [4.505, 10.406, 8.232], [6.285, 12.991, 10.378], [4.099, 8.431, 9.488], [8.178, 11.564, 3.316], [11.64, 4.516, 11.631], [10.057, 11.831, 11.256], [1.964, 13.557, 2.532], [12.637, 7.221, 0.516], [10.464, 3.696, 0.903], [0.152, 0.556, 7.953], [12.14, 3.265, 4.219], [9.189, 9.34, 8.403]]}}, "structure_relaxed_by_dft": {"cubic_cell_side_angstrom": 13.736, "positions_angstrom": {"Ge": [[12.677, 7.833, 9.315], [10.764, 8.066, 1.479], [3.282, 6.258, 2.083], [6.391, 11.059, 1.811], [7.838, 2.748, 9.223], [11.113, 6.503, 12.202], [12.979, 5.439, 6.741], [11.594, 12.792, 12.742], [6.47, 2.621, 6.01], [13.402, 4.474, 9.953], [1.754, 7.085, 5.029], [8.233, 13.55, 11.518], [1.125, 13.104, 13.108], [10.149, 10.916, 1.779], [4.192, 13.284, 3.614], [4.779, 8.517, 13.614], [8.856, 5.303, 0.893], [1.915, 1.233, 9.957], [5.352, 4.841, 13.422], [6.811, 11.016, 9.056], [3.422, 1.361, 6.833]], "S": [[13.404, 9.886, 8.821], [9.341, 6.718, 2.546], [8.913, 6.335, 12.646], [12.668, 3.634, 8.006], [11.102, 8.276, 10.836], [9.804, 9.538, 0.075], [12.043, 5.469, 4.721], [2.137, 12.067, 1.088], [3.923, 1.343, 8.993], [0.068, 1.195, 0.104], [5.382, 1.297, 2.848], [3.395, 4.499, 0.711], [6.775, 4.615, 1.406], [9.048, 1.833, 10.864], [7.358, 4.63, 6.568], [2.949, 9.197, 10.746], [6.558, 8.94, 1.136], [11.681, 7.09, 7.48], [4.688, 11.129, 3.244], [4.297, 3.14, 5.829], [1.449, 5.668, 6.721], [11.478, 9.538, 2.982], [7.589, 0.208, 13.657], [1.219, 1.667, 6.664], [0.57, 6.516, 10.052], [2.645, 13.537, 11.526], [2.912, 8.175, 1.01], [1.31, 6.034, 3.106], [8.533, 11.506, 7.709], [13.417, 11.578, 12.314]], "Se": [[3.996, 7.848, 5.041], [9.161, 4.096, 7.739], [7.049, 1.086, 7.707], [12.288, 1.269, 12.223], [10.394, 2.796, 3.106], [1.317, 9.624, 7.391], [0.496, 9.101, 5.239], [5.488, 6.804, 12.126], [6.069, 4.209, 9.937], [7.918, 9.18, 10.077], [5.807, 12.683, 0.136], [4.252, 10.318, 12.142], [1.467, 3.345, 10.991], [5.35, 3.049, 11.838], [11.108, 12.999, 1.317], [7.191, 1.382, 4.064], [5.033, 6.241, 3.678], [4.199, 13.04, 5.969], [4.794, 10.327, 7.934], [6.264, 12.878, 10.415], [4.327, 8.433, 9.216], [8.274, 11.421, 3.164], [11.361, 4.428, 11.156], [9.963, 11.941, 11.273], [1.988, 13.592, 2.701], [12.464, 6.843, 0.376], [10.238, 3.358, 0.834], [0.515, 0.311, 8.258], [12.511, 3.528, 3.738], [9.091, 9.348, 8.0]]}}, "run_times": ["a learned potential's quench at 0.5 K/ps in LAMMPS, 4 melts to a run, 4 runs (400 atoms): 4,132 to 4,246 s each on 4 vCPUs (Intel Xeon).", "a learned potential's quench of 6 small cells in LAMMPS (81 atoms): 238 s on 4 vCPUs (AMD EPYC).", "r²SCAN-D3 relaxation, 6 runs (81 atoms): 104 to 947 s each on 16 vCPUs (AMD EPYC, Intel Xeon).", "r²SCAN-D3 single point, 6 runs (81 atoms): 8 to 13 s each on 16 vCPUs (AMD EPYC, Intel Xeon).", "HSE06 single point, 6 runs (81 atoms): 24 to 53 s each on 16 vCPUs (AMD EPYC, Intel Xeon)."]}